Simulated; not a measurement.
{"property": "nucleation of a metal on a surface: a small cluster, flat against heaped", "metal": "Sn", "atoms": 4, "substrate": "bare C54-TiSi₂(001)", "series": ["Sn clusters on bare C54-TiSi₂(001), by the number of atoms", "Clusters of 4 atoms on bare C54-TiSi₂(001), by the metal", "Clusters of 4 Sn atoms, by the substrate"], "slab": "The slab was cut from the bulk crystal, with 4 atomic layers. The lowest 2 are held at the bulk's places. Its cell has 96 atoms. This four-layer slab takes a slight (2×1) distortion, which is calculated and not a measured one. This clean face is only metastable. ", "method": "Plane-wave PAW DFT, with a dipole correction, a 3×3 k-mesh and 0.15 eV of Gaussian smearing, from which the energies are extrapolated to none. r²SCAN+rVV10 (cutoff 450 eV) chose the structures. RPBE (420 eV) and PBEsol (420 eV) relaxed those again wherever they give a value, with no wider search. All are on r²SCAN+rVV10's lattice. In the DFT code each final energy had a search for lower electronic states with collinear spins, which doesn't try every magnetic order. There is no spin–orbit, zero-point or thermal term, and no vibrations were calculated. The free atom is in each method's lowest state, which needn't be the real atom's.", "search": "The learned potentials PET-MAD-S v1.6.0 and PET-OMat-S v1.0.0 (with D3) and a third one relaxed 466 random, grown and altered starts, and any that split or came within 4.3 Å of its periodic image was dropped. r²SCAN+rVV10 at 450 eV on a 2×2 k-mesh shifted off Γ began to relax 19 of their low structures, and went on with 5, of which 4 had the full settings. A potential also chose some of the relaxations' steps, but every structure here ends on DFT's own forces (at most 0.06 eV/Å, or 0.08 in the other relaxed methods).", "definitions": "A cluster is heaped if an atom sits on top of others, or stands over 1.2 Å above one and clearly further from the slab, so an upright one counts. Any other is called flat, and can be tilted, puckered or even three-dimensional. Either may be a saddle. One under which a bond of the slab has parted counts apart, as reacted. Reactions, alloying and defects weren't searched for. But for their difference, the energies are of the lower of flat and heaped, and a positive binding is a gain.", "known_errors": "This method missed our own marks against measurements. In r²SCAN+rVV10, dimers' binding on metals had a median error of 47% (0.09 eV; always guessing the measured median gives 34%), too strong in 6 of 14, with the right sign in 10 of 11 changes over 0.1 eV. Lone atoms' binding, nearly all on metals, had a median error of 26% (0.53 eV; always guessing the measured median gives 15%), too strong in 21 of 26, with the right sign in 48 of 62 changes over 0.1 eV. Whether the flat cluster of six is the lower gave the observed wetting in 50 of 59 pairs, and wrongly said 'wets' in 9 and 'does not wet' in 0, while guessing that metals alone are wetted gets 50. No nitride, silica or passivated face was among these. A search of twice the effort from another seed, on 25 random pairs of this sort, ended over 0.1 eV lower for 8 of 129 structures and as much higher for 1 (by at most 1.2 eV, or 11% of that one's binding against free atoms). It found 6 forms that the first hadn't, and missed 3. With a denser mesh (and a metal one layer thicker) or a wider sheet, the binding per atom of 12 clusters of four against free atoms moved by at most 0.09 eV (2%). Heaped less flat moved by at most 0.11 eV (10% of its mean size), but for one case whose new search missed the lowest heap, by 2.0 eV.", "doubts": ["Some of these results are doubtful; see the notes after them."], "energies_eV": {"heaped less flat, for the whole cluster (positive if flat is lower)": {"r²SCAN+rVV10": 1.38, "RPBE": 1.06}, "binding per atom, against lone adatoms": {"r²SCAN+rVV10": -0.13, "RPBE": -0.1, "PBEsol": -0.07}, "binding of the last atom, against a lone adatom": {"r²SCAN+rVV10": -0.09, "RPBE": -0.08, "PBEsol": -0.01}, "binding per atom, against free atoms": {"r²SCAN+rVV10": 3.98, "RPBE": 3.22, "PBEsol": 4.13}, "binding against two clusters, of 2 and 2 atoms": {"r²SCAN+rVV10": -0.22, "RPBE": -0.26, "PBEsol": -0.19}}, "agreement_on_the_sign": {"heaped less flat, for the whole cluster (positive if flat is lower)": "all 2 methods agree", "binding per atom, against lone adatoms": "all 3 methods agree"}, "changes_of_form": ["In PBEsol the heaped cluster became flat."], "reacted_over_the_lowest_intact_in_r²SCAN+rVV10_eV": -0.02, "structures_in_r²SCAN+rVV10": {"surface_cell_ang": [[12.55, 0.0], [-1.76, 12.49]], "flat": {"shape": "planar", "raised_atoms": 0, "distances_between_neighbours_ang": [2.97, 3.07, 3.45], "each_atom's_nearest_in_the_slab_ang": ["Si 2.60, Si 2.66", "Si 2.83, Si 2.87, Ti 2.98", "Si 2.60, Si 2.61", "Si 2.61, Si 2.66"], "heights_over_the_clean_slab's_highest_atom_but_H_ang": [2.11, 2.4, 2.05, 2.05], "largest_move_of_a_slab_atom_but_H_ang": 0.31, "bader_charge_e": -0.31, "atoms'_Hirshfeld_moments_muB": [0.0, 0.0, 0.0, 0.0], "moment_of_the_cell_muB": 0.0, "work_function_eV": 4.24, "binding_within_the_cluster_lifted_off_and_frozen_eV": 5.63, "binding_of_that_frozen_cluster_to_the_slab_eV": 10.28, "distance_to_its_periodic_image_ang": 7.2, "atoms_from_its_middle_ang": ["Sn 2.47 -2.10 -0.05", "Sn -0.16 -0.55 0.25", "Sn -3.41 0.52 -0.10", "Sn 1.09 2.13 -0.10"], "nearest_slab_atoms_ang": ["Si -4.46 -0.59 -2.20", "Si 3.94 -2.21 -2.19", "Si -2.34 1.71 -2.16", "Si 2.38 2.93 -2.23", "Si 0.88 -1.75 -2.14", "Si 0.03 0.87 -2.20", "Ti -1.74 -1.13 -2.21", "Ti -0.51 3.57 -2.23", "Ti 1.97 -4.22 -2.21", "Ti -5.13 2.04 -2.20", "Ti 2.87 0.33 -2.14"]}, "heaped": {"shape": "three-dimensional", "raised_atoms": 1, "distances_between_neighbours_ang": [2.87, 2.88, 2.98, 3.12], "each_atom's_nearest_in_the_slab_ang": ["Si 2.66, Si 2.97", "Si 3.81", "Si 2.61, Si 2.64, Ti 2.91", "Si 2.62, Si 2.74, Ti 3.02"], "heights_over_the_clean_slab's_highest_atom_but_H_ang": [2.31, 3.55, 2.06, 2.12], "largest_move_of_a_slab_atom_but_H_ang": 0.26, "bader_charge_e": -0.44, "atoms'_Hirshfeld_moments_muB": [0.0, 0.0, 0.0, 0.0], "moment_of_the_cell_muB": 0.0, "work_function_eV": 4.12, "binding_within_the_cluster_lifted_off_and_frozen_eV": 7.33, "binding_of_that_frozen_cluster_to_the_slab_eV": 7.2, "distance_to_its_periodic_image_ang": 7.9, "atoms_from_its_middle_ang": ["Sn -0.41 -2.13 -0.20", "Sn 0.38 0.32 1.04", "Sn 2.41 1.72 -0.45", "Sn -2.38 0.09 -0.39"], "nearest_slab_atoms_ang": ["Si 3.84 0.93 -2.48", "Si -3.67 -0.28 -2.64", "Si 0.80 1.64 -2.53", "Si 0.12 -3.22 -2.57", "Si -0.74 -0.33 -2.54", "Ti 2.80 3.68 -2.56", "Ti -1.86 2.11 -2.57", "Ti -2.56 -2.60 -2.46", "Ti 1.83 -0.97 -2.45"]}, "reacted": {"shape": "planar", "distances_between_neighbours_ang": [3.14, 3.29, 3.4], "each_atom's_nearest_in_the_slab_ang": ["Si 2.61, Si 2.61", "Si 2.85, Si 2.90, Ti 2.93", "Si 2.60, Si 2.63", "Si 2.61, Si 2.63"], "heights_over_the_clean_slab's_highest_atom_but_H_ang": [2.09, 2.43, 2.04, 2.04], "slab_bonds_parted": {"Si–Si": 1}, "largest_move_of_a_slab_atom_but_H_ang": 0.39, "bader_charge_e": -0.26, "atoms'_Hirshfeld_moments_muB": [0.0, 0.0, 0.0, 0.0], "moment_of_the_cell_muB": 0.0, "work_function_eV": 4.32, "distance_to_its_periodic_image_ang": 8.2, "atoms_from_its_middle_ang": ["Sn -0.91 -3.06 -0.06", "Sn 0.89 -0.32 0.28", "Sn -2.25 0.91 -0.11", "Sn 2.26 2.48 -0.11"], "nearest_slab_atoms_ang": ["Si -1.25 2.07 -2.21", "Si 3.37 3.52 -2.22", "Si 0.60 -3.25 -2.18", "Si -2.48 -2.78 -2.13", "Si 1.13 1.27 -2.14", "Si -3.38 -0.31 -2.15", "Si 2.20 -1.21 -2.09", "Ti -0.63 -0.72 -2.20", "Ti 0.54 4.02 -2.19", "Ti 3.98 0.90 -2.20", "Ti -4.01 2.42 -2.21", "Ti -1.33 -5.34 -2.17"]}}, "lone_adatom": {"binding_against_the_free_atom_eV": {"r²SCAN+rVV10": 4.11, "RPBE": 3.32, "PBEsol": 4.2}, "in_r²SCAN+rVV10": {"each_atom's_nearest_in_the_slab_ang": ["Si 2.59, Si 2.59"], "heights_over_the_clean_slab's_highest_atom_but_H_ang": [2.07], "largest_move_of_a_slab_atom_but_H_ang": 0.22, "bader_charge_e": -0.18, "atoms'_Hirshfeld_moments_muB": [0.0], "moment_of_the_cell_muB": 0.0, "work_function_eV": 4.07}}, "free_atom's_unpaired_electrons": {"r²SCAN+rVV10": 2.0, "RPBE": 2.0, "PBEsol": 2.0}, "clean_slab_in_r²SCAN+rVV10": {"work_function_eV": 3.84}, "other_runs": "Those of the lone adatom, the clean slab and the other references are in this pair's record of two atoms, and each smaller cluster's in its own.", "notes_on_the_results": {"doubts": ["With 3 Sn a reacted structure lies lower in r²SCAN+rVV10, so the intact ones that the energies use are only metastable.", "The program questioned the state or energy of the free atom in PBEsol (fractionally_occupied_shell)."]}, "run_times": ["relaxations with a learned potential, and not DFT, 4 runs (100 atoms): 1 to 25 s each on one shared H100.", "search for a cluster's structures on the learned potential PET-MAD-S v1.6.0 (100 atoms): 1,112 s on 8 vCPUs (AMD EPYC).", "search for a cluster's structures on the learned potential PET-OMat-S v1.0.0 (100 atoms): 402 s on 8 vCPUs (AMD EPYC).", "r²SCAN+rVV10 points of a first look at a cluster, in the DFT code, 9 runs (100 atoms): 10 to 12 s each on one H100.", "r²SCAN+rVV10 points of a first look at a cluster (first steps chosen on PET-MAD-S v1.6.0, corrected to them), in the DFT code, 6 runs (100 atoms): 19 to 24 s each on one H100.", "r²SCAN+rVV10 points of a first look at a cluster (first steps chosen on PET-OMat-S v1.0.0, corrected to them), in the DFT code, 4 runs (100 atoms): 17 to 19 s each on one H100.", "r²SCAN+rVV10 points that relax a cluster (first steps chosen on PET-OMat-S v1.0.0, corrected to them), in the DFT code (100 atoms): 15 s on one H100.", "r²SCAN+rVV10 points that relax a cluster (first steps chosen on PET-MAD-S v1.6.0, corrected to them), in the DFT code (100 atoms): 16 s on one H100.", "r²SCAN+rVV10 points that relax a cluster, with the search for lower states (first steps chosen on PET-OMat-S v1.0.0, corrected to them), in the DFT code (100 atoms): 65 s on one H100.", "r²SCAN+rVV10 points that relax a cluster, with the search for lower states (first steps chosen on PET-MAD-S v1.6.0, corrected to them), in the DFT code, 3 runs (100 atoms): 52 to 68 s each on one H100.", "RPBE points that relax a cluster, with the search for lower states (first steps chosen on PET-MAD-S v1.6.0, corrected to them), in the DFT code, 2 runs (100 atoms): 34 to 43 s each on one H100.", "PBEsol points that relax a cluster, with the search for lower states (first steps chosen on PET-MAD-S v1.6.0, corrected to them), in the DFT code, 2 runs (100 atoms): 33 to 59 s each on one H100.", "r²SCAN+rVV10 single points of a cluster lifted off its slab, with the search for lower states, in the DFT code, 2 runs (4 atoms): 11 to 14 s each on one H100."]}